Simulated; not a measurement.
{"formula": "Y6Au2Al", "space_group": "Immm", "property": "Bader charges", "method": {"name": "r²SCAN, with Bader's analysis of the density", "program": "our DFT code", "known_error": "In our tests on over 100 crystals, our DFT code's and VASP's mean charges of an element differed by 0.01 e in the median, and by about 0.3 e at most, in perchlorates, where our DFT code's match a calculation with all the electrons."}, "notes": ["Sites are numbered by element in the order of the structure's list, and are given only where an element's atoms differ by 0.05 e or more.", "A Bader charge is not an oxidation state: in a salt it's usually smaller, and in an alloy it also counts how the atoms share the space.", "Our own script averages the atoms' charges, and gives any maximum of the density on a bond between two like atoms of a non-metal or metalloid to those atoms.", "Electrons between the atoms, as in an electride, count as an atom's unless the density has a maximum there.", "The values leave out spin–orbit coupling."], "values": {"mean_charges_e": {"Y": 1.18, "Au": -2.36, "Al": -2.34}, "charges_of_unlike_sites_e": {"Y1": 0.86, "Y2": 1.29, "Y3": 1.38, "Al1": -2.64, "Al2": -2.04}, "mean_basin_volumes_Å3": {"Y": 22.1, "Au": 35.0, "Al": 43.5}}, "structure": {"cell": {"a": 9.602, "b": 9.743, "c": 10.536}, "sites": [["Y", "8l", 0, 0.3053, 0.2371], ["Y", "8m", 0.2042, 0, 0.1709], ["Y", "8n", 0.2846, 0.3188, 0], ["Au", "4g", 0, 0.1596, 0], ["Au", "4i", 0, 0, 0.3658], ["Al", "2b", 0, 0.5, 0.5], ["Al", "2d", 0.5, 0, 0.5]], "relaxed_in": "r²SCAN", "starting_structure": "a guess, made by putting other elements into a known structure and scaling its cell"}, "ground_state": {"method": "r²SCAN", "program": "our DFT code", "energy_above_hull_meV_per_atom": 61, "magnetic_order": "none"}, "run_times": {"this_property": ["Our DFT code, r²SCAN single point with Bader charges (18 atoms, 192 k-points): 46 s on 16 vCPUs (Intel Xeon)."]}}